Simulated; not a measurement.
{"series": "The midpoint of the slip by 1/6[1 1 -2] on (1 1 1) in fcc Al(1−x)Si(x)", "what_changes": "the composition", "about": "These values are gathered from the members' own records, and the series may have further members that aren't given here. A pair of members is compared in the methods that have both. The methods disagree on it if two put it in opposite orders, each by more than any stated margin, and it's otherwise too close to tell if one is within that margin. Signs are counted likewise. A percentage is null where the mean size is within the margin. Agreement between methods doesn't show that they're right.", "quantities": [{"quantity": "the fault's energy, in mJ/m²", "methods_and_checks": ["r²SCAN relaxed a member in the DFT code, with plane waves and PAW, and any other functional is a single point on that structure, scaled to its own volume but for HSE06 and TASK. The energy of slip hasn't been checked against measurements."], "members": [{"member": "x = 0", "r2SCAN": 209.0, "PBEsol": 162.0, "RPBE": 147.0}, {"member": "x = 0.083", "note": "Its 3 quasirandom cells span 3.8 mJ/m².", "r2SCAN": 171.0, "PBEsol": 134.0, "RPBE": 120.0}], "agreement": {"margin": 3.0, "all methods": {"on_each_member's_sign": {"agree": 2, "disagree": 0}, "on_each_pair's_order": {"agree": 1, "disagree": 0}}, "PBEsol against r2SCAN": {"on_each_member's_sign": {"agree": 2, "disagree": 0}, "on_each_pair's_order": {"agree": 1, "disagree": 0}, "mean_difference": -42.0, "mean_absolute_difference_as_percent_of_the_mean_size": 22.1, "mean_absolute_difference_in_changes_between_members_as_percent_of_their_mean_size": 26.3}, "RPBE against r2SCAN": {"on_each_member's_sign": {"agree": 2, "disagree": 0}, "on_each_pair's_order": {"agree": 1, "disagree": 0}, "mean_difference": -56.5, "mean_absolute_difference_as_percent_of_the_mean_size": 29.7, "mean_absolute_difference_in_changes_between_members_as_percent_of_their_mean_size": 28.9}}}]}